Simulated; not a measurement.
{"formula": "Sc2Ni6B", "space_group": "R-3m", "property": "orbital make-up of the electronic states", "method": {"name": "r²SCAN, with Löwdin's projections of the states", "program": "our DFT code", "known_error": "In our tests on 61 crystals, our DFT code and VASP agreed within 0.05 eV on a centre and 1 point on a share nine times in ten, but another choice of orbitals often changes a share by 10 to 60% of itself, and typically moves a centre by 0.1 eV, or by 0.3 for an early metal's d and 0.7 for a metal's p."}, "notes": ["Our DFT code projects the states on free atoms' orbitals, made orthogonal by Löwdin's method, and our own script averages over energy, so counts and shares are approximate.", "A shell's centre is the mean energy of the middle 80% of its filled states, over all its element's atoms, and its marks are the means around their 10% and 90% points. Its count includes its share of the bonds, so a formally empty shell has one too.", "Energies are from the Fermi level, and states are counted down to −12 eV, or −17 for Sc 3d and B 2p. A shell may have gaps between its marks, so its centre is a mean and needn't be a level. Weight in a distant band can pull a mark far out, and the centre too.", "Densities of states are of both spins, and are converged to about 5%, except beside narrow peaks and in dips. Those at the Fermi level are averaged over about 0.1 eV, so beside a steep edge they take in its tail.", "The rest of the states lies in shells that aren't named, such as most elements' outer s, or in no orbital, as between the atoms. Most metals' empty p shells aren't projected on, so their neighbours' counts and shares take in part of that weight.", "The d shell of Sc is wide enough to take in part of the neighbours' states, so its weight in the filled states and at the Fermi level can be too high."], "values": {"filled_shells": {"Sc 3d": {"electrons_per_atom": 1.9, "centre_eV": -3.08, "lower_mark_eV": -5.2, "upper_mark_eV": -1.4}, "Ni 3d": {"electrons_per_atom": 8.9, "centre_eV": -2.48, "lower_mark_eV": -4.0, "upper_mark_eV": -1.2}, "B 2p": {"electrons_per_atom": 2.9, "centre_eV": -4.83, "lower_mark_eV": -6.5, "upper_mark_eV": -1.8}}, "states_at_the_fermi_level_per_eV_per_atom": 0.5, "mean_states_per_eV_per_atom_in_ranges_from_the_fermi_level": {"−1.5 to 0 eV": 0.68, "−0.3 to 0 eV": 0.37, "0 to 0.3 eV": 0.57, "0 to 1.5 eV": 0.73}, "shares_at_the_fermi_level_percent": {"Ni 3d": 63, "B 2p": 11, "Sc 3d": 8, "the rest": 18}, "states_at_the_fermi_level_per_eV_per_atom_of_its_element": {"Sc 3d": 0.19, "Ni 3d": 0.47, "B 2p": 0.48}}, "structure": {"cell": {"a": 5.232, "c": 13.399}, "sites": [["Sc", "6c", 0, 0, 0.2545], ["Ni", "18h", 0.1616, 0.8384, 0.5768], ["B", "3a", 0, 0, 0]], "relaxed_in": "r²SCAN", "starting_structure": "a guess, made by putting other elements into a known structure and scaling its cell"}, "ground_state": {"method": "r²SCAN", "program": "our DFT code", "energy_above_hull_meV_per_atom": 0, "magnetic_order": "none"}, "notes_on_the_results": {"notes": ["Within 1.5 eV of the Fermi level the density of states, per eV and atom and averaged over about 0.1 eV, is highest (1.77) at the lower end of that range. Within 1.5 eV of the Fermi level it is lowest (0.051) at −0.35 eV."]}, "run_times": {"this_property": ["Our DFT code, r²SCAN single point with density of states (9 atoms, 8×8×8 k-mesh, 15×15×15 k-mesh for the density of states): 16 s on 16 vCPUs (AMD EPYC)."]}}